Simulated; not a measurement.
{"series": "Mn clusters on bare RuO₂(110)", "what_changes": "the number of atoms", "about": "These values are gathered from the members' own records, and the series may have further members that aren't given here. A pair of members is compared in the methods that have both. The methods disagree on it if two put it in opposite orders, each by more than any stated margin, and it's otherwise too close to tell if one is within that margin. Signs are counted likewise. A percentage is null where the mean size is within the margin. Agreement between methods doesn't show that they're right.", "quantities": [{"quantity": "binding of the last atom, against a lone adatom, in eV", "methods_and_checks": ["Slab DFT in our DFT code, on the lowest flat and heaped clusters that a search with learned potentials and DFT found. Each semilocal method relaxed those, and any hybrid's or VASP's values are single points. A positive binding is a gain. One that breaks or much stretches a bond of the slab counts as reacted, and is used only where no other was found, or where most clusters react. A cluster is heaped if an atom sits on top of others, or stands over 1.2 Å above one and clearly further from the slab, so an upright one counts. Any other is called flat, and can be tilted, puckered or even three-dimensional. Either may be a saddle. This method missed our own marks against measurements. In r²SCAN+rVV10, dimers' binding on metals had a median error of 47% (0.09 eV; always guessing the measured median gives 34%), too strong in 6 of 14, with the right sign in 10 of 11 changes over 0.1 eV. Lone atoms' binding, nearly all on metals, had a median error of 26% (0.53 eV; always guessing the measured median gives 15%), too strong in 21 of 26, with the right sign in 48 of 62 changes over 0.1 eV. Whether the flat cluster of six is the lower gave the observed wetting in 50 of 59 pairs, and wrongly said 'wets' in 9 and 'does not wet' in 0, while guessing that metals alone are wetted gets 50. No nitride, silica or passivated face was among these. The search can miss a form's lowest cluster, and the slab, its mesh or a sheet's cell can be too small. A search of twice the effort from another seed, on 25 random pairs whose surface mostly stays intact, ended over 0.1 eV lower for 8 of 129 structures and as much higher for 1 (by at most 1.2 eV, or 11% of that one's binding against free atoms). It found 6 forms that the first hadn't, and missed 3. With a denser mesh (and a metal one layer thicker) or a wider sheet, the binding per atom of 12 clusters of four against free atoms moved by at most 0.09 eV (2%). Heaped less flat moved by at most 0.11 eV (10% of its mean size), but for one case whose new search missed the lowest heap, by 2.0 eV."], "members": [{"member": "2 atoms", "note": "Its own record lists doubts.", "PBEsol": 0.22, "RPBE": -0.34}, {"member": "3 atoms", "note": "A reacted structure lies 0.7 eV lower in PBEsol. Its own record lists doubts.", "PBEsol": 0.16, "RPBE": -0.02}, {"member": "4 atoms", "note": "A reacted structure lies 1.2 eV lower in PBEsol. Its own record lists doubts.", "PBEsol": 0.22, "r²SCAN+rVV10": 0.15, "RPBE": -0.11}, {"member": "5 atoms", "note": "A reacted structure lies 0.8 eV lower in PBEsol. Its own record lists doubts.", "PBEsol": 0.25, "r²SCAN+rVV10": -0.11}, {"member": "6 atoms", "note": "A reacted structure lies 1.2 eV lower in PBEsol. Its own record lists doubts.", "PBEsol": 0.43, "r²SCAN+rVV10": 0.13}], "agreement": {"margin": 0.05, "all methods": {"on_each_member's_sign": {"agree": 1, "disagree": 3, "too_close_to_tell": 1}, "on_each_pair's_order": {"agree": 1, "disagree": 2, "too_close_to_tell": 3}}, "RPBE against PBEsol": {"on_each_member's_sign": {"agree": 0, "disagree": 2, "too_close_to_tell": 1}, "on_each_pair's_order": {"agree": 0, "disagree": 2, "too_close_to_tell": 1}, "mean_difference": -0.357, "mean_absolute_difference_as_percent_of_the_mean_size": 178.3, "mean_absolute_difference_in_changes_between_members_as_percent_of_their_mean_size": null}, "r²SCAN+rVV10 against PBEsol": {"on_each_member's_sign": {"agree": 2, "disagree": 1}, "on_each_pair's_order": {"agree": 1, "disagree": 0, "too_close_to_tell": 2}, "mean_difference": -0.243, "mean_absolute_difference_as_percent_of_the_mean_size": 81.1, "mean_absolute_difference_in_changes_between_members_as_percent_of_their_mean_size": 138.1}}}, {"quantity": "heaped less flat, for the whole cluster (positive if flat is lower), in eV", "methods_and_checks": ["Slab DFT in our DFT code, on the lowest flat and heaped clusters that a search with learned potentials and DFT found. Each semilocal method relaxed those, and any hybrid's or VASP's values are single points. A positive binding is a gain. One that breaks or much stretches a bond of the slab counts as reacted, and is used only where no other was found, or where most clusters react. A cluster is heaped if an atom sits on top of others, or stands over 1.2 Å above one and clearly further from the slab, so an upright one counts. Any other is called flat, and can be tilted, puckered or even three-dimensional. Either may be a saddle. This method missed our own marks against measurements. In r²SCAN+rVV10, dimers' binding on metals had a median error of 47% (0.09 eV; always guessing the measured median gives 34%), too strong in 6 of 14, with the right sign in 10 of 11 changes over 0.1 eV. Lone atoms' binding, nearly all on metals, had a median error of 26% (0.53 eV; always guessing the measured median gives 15%), too strong in 21 of 26, with the right sign in 48 of 62 changes over 0.1 eV. Whether the flat cluster of six is the lower gave the observed wetting in 50 of 59 pairs, and wrongly said 'wets' in 9 and 'does not wet' in 0, while guessing that metals alone are wetted gets 50. No nitride, silica or passivated face was among these. The search can miss a form's lowest cluster, and the slab, its mesh or a sheet's cell can be too small. A search of twice the effort from another seed, on 25 random pairs whose surface mostly stays intact, ended over 0.1 eV lower for 8 of 129 structures and as much higher for 1 (by at most 1.2 eV, or 11% of that one's binding against free atoms). It found 6 forms that the first hadn't, and missed 3. With a denser mesh (and a metal one layer thicker) or a wider sheet, the binding per atom of 12 clusters of four against free atoms moved by at most 0.09 eV (2%). Heaped less flat moved by at most 0.11 eV (10% of its mean size), but for one case whose new search missed the lowest heap, by 2.0 eV."], "members": [{"member": "4 atoms", "note": "A reacted structure lies 1.2 eV lower in PBEsol. Its own record lists doubts.", "PBEsol": 1.04, "r²SCAN+rVV10": 1.82, "RPBE": 1.1}, {"member": "5 atoms", "note": "A reacted structure lies 0.8 eV lower in PBEsol. Its own record lists doubts.", "PBEsol": 0.64, "r²SCAN+rVV10": 1.34}, {"member": "6 atoms", "note": "A reacted structure lies 1.2 eV lower in PBEsol. Its own record lists doubts.", "PBEsol": 0.63, "r²SCAN+rVV10": 1.43, "RPBE": 1.06}], "agreement": {"margin": 0.05, "all methods": {"on_each_member's_sign": {"agree": 3, "disagree": 0}, "on_each_pair's_order": {"agree": 1, "disagree": 0, "too_close_to_tell": 2}}, "r²SCAN+rVV10 against PBEsol": {"on_each_member's_sign": {"agree": 3, "disagree": 0}, "on_each_pair's_order": {"agree": 2, "disagree": 0, "too_close_to_tell": 1}, "mean_difference": 0.76, "mean_absolute_difference_as_percent_of_the_mean_size": 98.7, "mean_absolute_difference_in_changes_between_members_as_percent_of_their_mean_size": 24.4}, "RPBE against PBEsol": {"on_each_member's_sign": {"agree": 2, "disagree": 0}, "on_each_pair's_order": {"agree": 0, "disagree": 0, "too_close_to_tell": 1}, "mean_difference": 0.245, "mean_absolute_difference_as_percent_of_the_mean_size": 29.3, "mean_absolute_difference_in_changes_between_members_as_percent_of_their_mean_size": 90.2}}}]}